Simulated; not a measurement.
{"material": "R-3m Ba₃P₂O₈(0001) on Fm-3m K₂Te(111)", "family": "junctions of semiconductors and insulators", "design": {"substrate": "K2Te", "film": "Ba3P2O8", "fit": 1}, "method": "One abrupt interface between two stoichiometric slabs in vacuum, at 0 K, with the film strained to the substrate. Indices are on the axes of each space group's standard setting. Each crystal was relaxed beforehand in r²SCAN+rVV10 in VASP. The learned potential PET-MAD ranked its faces and endings, and with D3 chose the arrangement, and but for magnetic metals and some other magnets set the film's thinning and inner displacements and each slab's far face, which DFT holds as they are. r²SCAN+rVV10 in our DFT code (PAW, 480 eV, dipole correction) relaxed up to 6 Å on each side of the interface, and the same atoms of each slab alone, for up to three pairs of endings. The values are those of the pair with the highest work of separation less the cost of its two cuts, which is the potential's less what the bare slabs gain in DFT. Band edges are those of the unstrained bulk crystals in HSE06, plus any spin–orbit shift from r²SCAN in VASP, lined up by the atoms' potentials in each slab's middle, and followed to the interface along any field there.", "check_against_measurements": {"summary": "The valence offsets were compared with published measurements on 103 pairs, whatever face was measured, and the conduction offsets on 40, many of them derived from measured gaps. They were 0.91 and 0.93 eV off (root mean square). Half of the valence offsets were within 0.38 eV, but 19 missed by over 1 eV, and the worst by 3.9 eV. Sorted afterwards, those with a face that is said to be made neutral by a partly filled plane, or with a warning of a field, did no better than predicting no change, and those with a gap of over 6 eV were about 1.2 eV off. The work and the dipole are unchecked. About a fifth of the library was added after this comparison: most of its magnets, ordered alloys and semimetals, every crystal of over 24 atoms, and those with Pr, Nd or a noble gas.", "properties": {"valence offset": {"bar": "missed, with a mean error in a change of 0.92 eV, against a bar of 0.35 and 1.76 for predicting no change", "least_change_taken_as_resolved": "0.95 eV"}, "conduction offset": {"bar": "missed, with a mean error in a change of 0.70 eV, against a bar of 0.35 and 1.42 for predicting no change", "least_change_taken_as_resolved": "0.95 eV"}}}, "known_limit": "Our DFT code often warns that a k-mesh, which is shifted off Γ, lacks the crystal's symmetry. For 107 bulk crystals with that warning, the HSE06 gaps were within 0.1 eV of VASP's. Its effect on the slabs is untested.", "warnings": ["Nothing tests how far the two crystals would react in time, or whether this interface could be grown. Other faces, endings or oxygen contents can give very different values."], "substrate": {"formula": "K2Te", "space_group": "Fm-3m", "lattice_lengths_A": [8.131, 8.131, 8.131], "face": "(111)", "cells_in_the_ending": 1, "outer_planes_before_relaxing": "K, Te at 1.2 Å, K at 2.3 Å", "on_the_relaxed_bare_face": "each element's outermost atom lies at a depth of 0.0 Å for K and 1.1 Å for Te", "hse06_gap_eV": 2.78, "r2scan_rvv10_gap_without_spin_orbit_coupling_eV": 2.53, "spin_orbit_coupling_included": true, "bare_ionisation_energy_eV": 3.89, "bare_electron_affinity_eV": 1.11}, "film": {"formula": "Ba3P2O8", "space_group": "R-3m", "lattice_lengths_A": [5.575, 5.575, 20.902], "face": "(0001)", "cells_in_the_ending": 1, "outer_planes_before_relaxing": "Ba, O₃ at 0.5 Å, P at 1.1 Å, BaO₂ at 2.6 Å", "on_the_relaxed_bare_face": "each element's outermost atom lies at a depth of 0.0 Å for Ba, 0.4 Å for O and 0.9 Å for P", "note": "The lattice lengths are the unstrained crystal's, and the bare levels the strained film's.", "hse06_gap_eV": 7.06, "r2scan_rvv10_gap_without_spin_orbit_coupling_eV": 5.98, "spin_orbit_coupling_included": true, "bare_ionisation_energy_eV": 5.46, "bare_electron_affinity_eV": -1.6}, "fit": "1 cell of Ba₃P₂O₈(0001) on 1 of K₂Te(111), with [11-20] along [10-1], in 28.6 Å² and 51 atoms; the film is strained by +3.1% and +3.1% in the plane and −1.8% along its normal", "values": {"valence_offset_eV": -2.7, "conduction_offset_eV": 1.58, "work_of_separation_J_per_m2": 0.69, "shortest_distance_across_A": 2.87, "interface_dipole_eV": -1.13, "alignment": "straddling (type I), with the lower conduction edge in K₂Te and the higher valence edge in K₂Te"}, "standard_errors": {}, "definitions": {"valence_offset_eV": "The film's valence edge less the substrate's.", "conduction_offset_eV": "The film's conduction edge less the substrate's.", "work_of_separation_J_per_m2": "The energy to part the interface into two relaxed slabs, with the film still strained.", "shortest_distance_across_A": "The shortest distance between an atom of the substrate and one of the film.", "interface_dipole_eV": "How far joining raises the film's levels against the substrate's, from where a common vacuum level puts them."}, "search": ["the learned potential PET-MAD, with D3's dispersion, relaxed 32 placings, and has a work of separation of 0.71 J/m² for this one", "K₂Te ends, before relaxing and in one cell of its face, in K, Te at 1.2 Å, K at 2.3 Å", "Ba₃P₂O₈ ends, before relaxing and in one cell of its face, in Ba, O₃ at 0.5 Å, P at 1.1 Å, BaO₂ at 2.6 Å"], "other_endings": [], "bonding": "shortest distance across 2.87 Å (O–K, the film's atom first); contacts within 1.17 times their covalent radii and 0.7 Å of both atoms' shortest: O–K 10.5 per nm² at 2.87 Å, Ba–Te 3.5 per nm² at 3.40 Å", "structure": {"cell_A": [[5.75, 0.0, 0.0], [-2.875, 4.979, 0.0], [0.0, 0.0, 50.4]], "symbols": "K Te K K Te K K Te K K Te K Ba O O O P O Ba O P O O O Ba Ba O O O P O Ba O P O O O Ba Ba O O O P O Ba O P O O O Ba", "substrate_atoms": 12, "positions_from_the_learned_potential_A": [[-0.0, 3.32, 6.62], [0.0, 0.0, 7.73], [2.88, 1.67, 8.94], [0.0, 0.0, 11.27], [2.87, 1.66, 12.45], [0.0, 3.32, 13.62], [2.87, 1.66, 15.97], [0.0, 3.32, 17.14], [0.0, 0.0, 18.32], [0.0, 3.31, 20.71], [-2.87, 4.98, 21.73], [2.88, 1.66, 23.36], [2.88, 1.66, 43.78], [-0.02, 1.87, 43.37], [1.28, 4.04, 43.36], [-1.25, 4.08, 43.36], [0.0, 3.33, 42.84], [0.01, 3.32, 41.29], [0.0, 0.01, 41.38], [2.88, 1.66, 41.33], [2.88, 1.67, 39.78], [2.91, 3.14, 39.28], [1.59, 0.96, 39.29], [4.14, 0.9, 39.28], [0.01, 3.33, 38.75], [0.01, 0.01, 37.06], [2.85, 0.2, 36.52], [4.17, 2.37, 36.52], [1.62, 2.43, 36.52], [2.88, 1.67, 36.01], [2.88, 1.66, 34.47], [0.01, 3.33, 34.48], [0.01, 0.01, 34.49], [0.01, 0.01, 32.95], [0.04, 1.48, 32.44], [1.59, 4.28, 32.44], [-1.61, 4.22, 32.44], [2.88, 1.67, 31.9], [0.01, 3.33, 30.22], [2.88, 3.51, 29.68], [1.28, 0.74, 29.68], [4.48, 0.74, 29.67], [0.01, 0.01, 29.18], [0.01, 0.0, 27.64], [2.87, 1.66, 27.6], [0.01, 3.32, 27.59], [0.0, 3.32, 26.05], [0.0, 4.79, 25.53], [-1.26, 2.6, 25.53], [1.27, 2.59, 25.52], [0.0, 0.01, 25.14]], "relaxed_positions_A": [[-0.0, 3.32, 6.62], [0.0, 0.0, 7.73], [2.88, 1.67, 8.94], [0.0, 0.0, 11.27], [2.87, 1.66, 12.45], [0.0, 3.32, 13.62], [2.87, 1.66, 15.97], [0.0, 3.32, 17.14], [0.0, 0.0, 18.32], [0.0, 3.32, 20.68], [-2.87, 4.98, 21.77], [2.88, 1.66, 23.36], [2.88, 1.66, 43.79], [-0.02, 1.87, 43.38], [1.28, 4.04, 43.38], [-1.25, 4.07, 43.37], [0.0, 3.32, 42.85], [0.01, 3.32, 41.31], [0.0, 0.01, 41.39], [2.88, 1.66, 41.34], [2.88, 1.66, 39.8], [2.91, 3.13, 39.3], [1.59, 0.96, 39.3], [4.14, 0.9, 39.29], [0.0, 3.32, 38.76], [0.0, 0.0, 37.07], [2.85, 0.2, 36.54], [4.17, 2.37, 36.54], [1.62, 2.43, 36.53], [2.88, 1.66, 36.02], [2.88, 1.66, 34.48], [0.0, 3.32, 34.49], [0.01, 0.0, 34.5], [0.01, 0.0, 32.96], [0.04, 1.47, 32.45], [1.59, 4.28, 32.45], [-1.61, 4.22, 32.45], [2.88, 1.66, 31.91], [0.0, 3.32, 30.23], [2.87, 3.51, 29.71], [1.28, 0.74, 29.71], [4.48, 0.74, 29.7], [0.01, 0.0, 29.2], [0.01, 0.0, 27.67], [2.88, 1.66, 27.61], [0.01, 3.32, 27.62], [0.0, 3.32, 26.07], [0.0, 4.79, 25.55], [-1.26, 2.59, 25.55], [1.27, 2.59, 25.54], [0.0, 0.0, 25.16]], "largest_force_eV_per_A": 0.047}, "run_times": ["structure search with the learned potential PET-MAD and D3 (51 atoms): 244 s on 16 vCPUs (AMD EPYC).", "r²SCAN+rVV10 potentials and edges of a bulk crystal in our DFT code, 2 runs (3 to 13 atoms): 5 to 7 s each on 16 vCPUs (AMD EPYC).", "HSE06 band edges of a bulk crystal in our DFT code, 2 runs (3 to 13 atoms): 6 to 21 s each on 16 vCPUs (AMD EPYC, Intel Xeon).", "r²SCAN+rVV10 relaxation of a slab in our DFT code, 3 runs (12 to 51 atoms): 27 to 179 s each on 16 vCPUs (Intel Xeon).", "r²SCAN+rVV10 single point of a slab in our DFT code, 3 runs (12 to 51 atoms): 14 to 41 s each on 16 vCPUs (Intel Xeon)."]}